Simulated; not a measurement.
{"series": "Re clusters on bare TaC(100)", "what_changes": "the number of atoms", "about": "These values are gathered from the members' own records, and the series may have further members that aren't given here. A pair of members is compared in the methods that have both. The methods disagree on it if two put it in opposite orders, each by more than any stated margin, and it's otherwise too close to tell if one is within that margin. Signs are counted likewise. A percentage is null where the mean size is within the margin. Agreement between methods doesn't show that they're right.", "quantities": [{"quantity": "heaped less flat, for the whole cluster (positive if flat is lower), in eV", "methods_and_checks": ["Slab DFT in our DFT code, on the lowest flat and heaped clusters that a search with learned potentials and DFT found. Each semilocal method relaxed those, and any hybrid's or VASP's values are single points. A positive binding is a gain. One that breaks or much stretches a bond of the slab counts as reacted, and is used only where no other was found, or where most clusters react. A cluster is heaped if an atom sits on top of others, or stands over 1.2 Å above one and clearly further from the slab, so an upright one counts. Any other is called flat, and can be tilted, puckered or even three-dimensional. Either may be a saddle. This method missed our own marks against measurements. In r²SCAN+rVV10, dimers' binding on metals had a median error of 47% (0.09 eV; always guessing the measured median gives 34%), too strong in 6 of 14, with the right sign in 10 of 11 changes over 0.1 eV. Lone atoms' binding, nearly all on metals, had a median error of 26% (0.53 eV; always guessing the measured median gives 15%), too strong in 21 of 26, with the right sign in 48 of 62 changes over 0.1 eV. Whether the flat cluster of six is the lower gave the observed wetting in 50 of 59 pairs, and wrongly said 'wets' in 9 and 'does not wet' in 0, while guessing that metals alone are wetted gets 50. No nitride, silica or passivated face was among these. The search can miss a form's lowest cluster, and the slab, its mesh or a sheet's cell can be too small. A search of twice the effort from another seed, on 25 random pairs whose surface mostly stays intact, ended over 0.1 eV lower for 8 of 129 structures and as much higher for 1 (by at most 1.2 eV, or 11% of that one's binding against free atoms). It found 6 forms that the first hadn't, and missed 3. With a denser mesh (and a metal one layer thicker) or a wider sheet, the binding per atom of 12 clusters of four against free atoms moved by at most 0.09 eV (2%). Heaped less flat moved by at most 0.11 eV (10% of its mean size), but for one case whose new search missed the lowest heap, by 2.0 eV."], "members": [{"member": "2 atoms", "r²SCAN+rVV10": 3.27, "RPBE": 2.91, "PBEsol": 3.7}, {"member": "3 atoms", "r²SCAN+rVV10": 2.58, "RPBE": 2.34, "PBEsol": 2.82}, {"member": "4 atoms", "r²SCAN+rVV10": 3.38, "RPBE": 2.96, "PBEsol": 3.46}, {"member": "5 atoms", "r²SCAN+rVV10": -0.72, "RPBE": -0.81, "PBEsol": -0.58}, {"member": "6 atoms", "r²SCAN+rVV10": 0.14, "RPBE": 0.01, "PBEsol": 0.36}], "agreement": {"margin": 0.05, "all methods": {"on_each_member's_sign": {"agree": 4, "disagree": 0, "too_close_to_tell": 1}, "on_each_pair's_order": {"agree": 9, "disagree": 1}}, "RPBE against r²SCAN+rVV10": {"on_each_member's_sign": {"agree": 4, "disagree": 0, "too_close_to_tell": 1}, "on_each_pair's_order": {"agree": 9, "disagree": 0, "too_close_to_tell": 1}, "mean_difference": -0.248, "mean_absolute_difference_as_percent_of_the_mean_size": 12.3, "mean_absolute_difference_in_changes_between_members_as_percent_of_their_mean_size": 7.9}, "PBEsol against r²SCAN+rVV10": {"on_each_member's_sign": {"agree": 5, "disagree": 0}, "on_each_pair's_order": {"agree": 9, "disagree": 1}, "mean_difference": 0.222, "mean_absolute_difference_as_percent_of_the_mean_size": 11.0, "mean_absolute_difference_in_changes_between_members_as_percent_of_their_mean_size": 7.1}}}, {"quantity": "binding of the last atom, against a lone adatom, in eV", "methods_and_checks": ["Slab DFT in our DFT code, on the lowest flat and heaped clusters that a search with learned potentials and DFT found. Each semilocal method relaxed those, and any hybrid's or VASP's values are single points. A positive binding is a gain. One that breaks or much stretches a bond of the slab counts as reacted, and is used only where no other was found, or where most clusters react. A cluster is heaped if an atom sits on top of others, or stands over 1.2 Å above one and clearly further from the slab, so an upright one counts. Any other is called flat, and can be tilted, puckered or even three-dimensional. Either may be a saddle. This method missed our own marks against measurements. In r²SCAN+rVV10, dimers' binding on metals had a median error of 47% (0.09 eV; always guessing the measured median gives 34%), too strong in 6 of 14, with the right sign in 10 of 11 changes over 0.1 eV. Lone atoms' binding, nearly all on metals, had a median error of 26% (0.53 eV; always guessing the measured median gives 15%), too strong in 21 of 26, with the right sign in 48 of 62 changes over 0.1 eV. Whether the flat cluster of six is the lower gave the observed wetting in 50 of 59 pairs, and wrongly said 'wets' in 9 and 'does not wet' in 0, while guessing that metals alone are wetted gets 50. No nitride, silica or passivated face was among these. The search can miss a form's lowest cluster, and the slab, its mesh or a sheet's cell can be too small. A search of twice the effort from another seed, on 25 random pairs whose surface mostly stays intact, ended over 0.1 eV lower for 8 of 129 structures and as much higher for 1 (by at most 1.2 eV, or 11% of that one's binding against free atoms). It found 6 forms that the first hadn't, and missed 3. With a denser mesh (and a metal one layer thicker) or a wider sheet, the binding per atom of 12 clusters of four against free atoms moved by at most 0.09 eV (2%). Heaped less flat moved by at most 0.11 eV (10% of its mean size), but for one case whose new search missed the lowest heap, by 2.0 eV."], "members": [{"member": "2 atoms", "r²SCAN+rVV10": 2.01, "RPBE": 1.98, "PBEsol": 2.19}, {"member": "3 atoms", "r²SCAN+rVV10": 2.05, "RPBE": 2.02, "PBEsol": 2.2}, {"member": "4 atoms", "r²SCAN+rVV10": 3.37, "RPBE": 3.2, "PBEsol": 3.71}, {"member": "5 atoms", "r²SCAN+rVV10": 2.28, "RPBE": 2.27, "PBEsol": 2.16}, {"member": "6 atoms", "r²SCAN+rVV10": 1.94, "RPBE": 1.73, "PBEsol": 2.27}], "agreement": {"margin": 0.05, "all methods": {"on_each_member's_sign": {"agree": 5, "disagree": 0}, "on_each_pair's_order": {"agree": 4, "disagree": 3, "too_close_to_tell": 3}}, "RPBE against r²SCAN+rVV10": {"on_each_member's_sign": {"agree": 5, "disagree": 0}, "on_each_pair's_order": {"agree": 9, "disagree": 0, "too_close_to_tell": 1}, "mean_difference": -0.09, "mean_absolute_difference_as_percent_of_the_mean_size": 3.9, "mean_absolute_difference_in_changes_between_members_as_percent_of_their_mean_size": 17.3}, "PBEsol against r²SCAN+rVV10": {"on_each_member's_sign": {"agree": 5, "disagree": 0}, "on_each_pair's_order": {"agree": 4, "disagree": 3, "too_close_to_tell": 3}, "mean_difference": 0.176, "mean_absolute_difference_as_percent_of_the_mean_size": 9.6, "mean_absolute_difference_in_changes_between_members_as_percent_of_their_mean_size": 35.1}}}, {"quantity": "energy per atom over the bulk metal, in eV", "methods_and_checks": ["Slab DFT in our DFT code, on the lowest flat and heaped clusters that a search with learned potentials and DFT found. Each semilocal method relaxed those, and any hybrid's or VASP's values are single points. A positive binding is a gain. One that breaks or much stretches a bond of the slab counts as reacted, and is used only where no other was found, or where most clusters react. A cluster is heaped if an atom sits on top of others, or stands over 1.2 Å above one and clearly further from the slab, so an upright one counts. Any other is called flat, and can be tilted, puckered or even three-dimensional. Either may be a saddle. This method missed our own marks against measurements. In r²SCAN+rVV10, dimers' binding on metals had a median error of 47% (0.09 eV; always guessing the measured median gives 34%), too strong in 6 of 14, with the right sign in 10 of 11 changes over 0.1 eV. Lone atoms' binding, nearly all on metals, had a median error of 26% (0.53 eV; always guessing the measured median gives 15%), too strong in 21 of 26, with the right sign in 48 of 62 changes over 0.1 eV. Whether the flat cluster of six is the lower gave the observed wetting in 50 of 59 pairs, and wrongly said 'wets' in 9 and 'does not wet' in 0, while guessing that metals alone are wetted gets 50. No nitride, silica or passivated face was among these. The search can miss a form's lowest cluster, and the slab, its mesh or a sheet's cell can be too small. A search of twice the effort from another seed, on 25 random pairs whose surface mostly stays intact, ended over 0.1 eV lower for 8 of 129 structures and as much higher for 1 (by at most 1.2 eV, or 11% of that one's binding against free atoms). It found 6 forms that the first hadn't, and missed 3. With a denser mesh (and a metal one layer thicker) or a wider sheet, the binding per atom of 12 clusters of four against free atoms moved by at most 0.09 eV (2%). Heaped less flat moved by at most 0.11 eV (10% of its mean size), but for one case whose new search missed the lowest heap, by 2.0 eV."], "members": [{"member": "2 atoms", "r²SCAN+rVV10": 2.63, "RPBE": 2.43, "PBEsol": 2.63}, {"member": "3 atoms", "r²SCAN+rVV10": 2.28, "RPBE": 2.08, "PBEsol": 2.26}, {"member": "4 atoms", "r²SCAN+rVV10": 1.78, "RPBE": 1.62, "PBEsol": 1.69}, {"member": "5 atoms", "r²SCAN+rVV10": 1.69, "RPBE": 1.52, "PBEsol": 1.67}, {"member": "6 atoms", "r²SCAN+rVV10": 1.7, "RPBE": 1.55, "PBEsol": 1.63}], "agreement": {"margin": 0.04, "all methods": {"on_each_member's_sign": {"agree": 5, "disagree": 0}, "on_each_pair's_order": {"agree": 8, "disagree": 0, "too_close_to_tell": 2}}, "RPBE against r²SCAN+rVV10": {"on_each_member's_sign": {"agree": 5, "disagree": 0}, "on_each_pair's_order": {"agree": 9, "disagree": 0, "too_close_to_tell": 1}, "mean_difference": -0.176, "mean_absolute_difference_as_percent_of_the_mean_size": 8.7, "mean_absolute_difference_in_changes_between_members_as_percent_of_their_mean_size": 5.7}, "PBEsol against r²SCAN+rVV10": {"on_each_member's_sign": {"agree": 5, "disagree": 0}, "on_each_pair's_order": {"agree": 8, "disagree": 0, "too_close_to_tell": 2}, "mean_difference": -0.04, "mean_absolute_difference_as_percent_of_the_mean_size": 2.0, "mean_absolute_difference_in_changes_between_members_as_percent_of_their_mean_size": 9.3}}}]}